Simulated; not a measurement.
{"formula": "Ba2MgSb2", "space_group": "Ibam", "property": "effective masses", "method": {"name": "r²SCAN+rVV10 without spin–orbit coupling or phonons, as the bare bands' conductivity masses, averaged over each edge's carriers at 300 K", "program": "The DFT code and BoltzTraP2 26.3.1", "known_error": "In our tests against HSE06 with spin–orbit coupling, r²SCAN's mean masses were 8% off for the electrons of 12 semiconductors and 13% off for the holes of nine, which were mostly too light."}, "notes": ["A carrier's mass is the harmonic mean over directions.", "The distance to the next band is the least at one k-point, among the states within 0.1 eV of the edge.", "Spin–orbit coupling on its heavy atoms can change the masses markedly.", "Coordinates of k are in the reciprocal axes of the conventional cell.", "The remaining notes are on the crystal's structure and ground state.", "Without spin–orbit coupling, a narrow gap in r²SCAN+rVV10 of a compound of Sb, Te, Hg or Tl can be too wide as well as too narrow."], "structure": {"cell": {"a": 7.424, "b": 14.312, "c": 7.047}, "sites": [["Ba", "8j", 0.1887, 0.3589, 0], ["Mg", "4a", 0, 0, 0.25], ["Sb", "8j", 0.2141, 0.1128, 0]], "relaxed_in": "r²SCAN+rVV10", "starting_structure": "a guess, made by putting other elements into another crystal's structure, and relaxing or resizing it with learned potentials"}, "values": {"electron_mass_mₑ": 0.44, "electron_masses_by_direction_mₑ": {"along c": 0.26, "along b": 0.47, "along a": 1.2}, "electron_density_of_states_mass_mₑ": 0.51, "effective_density_of_conduction_states_at_300_K_per_cm3": 9.1e+18, "conduction_bottom_at": "zone-boundary point k = (0, 1, 0)", "distance_to_the_next_conduction_band_eV": 0.05, "hole_mass_mₑ": 0.48, "hole_masses_by_direction_mₑ": {"along c": 0.31, "along b": 0.49, "along a": 1.0}, "hole_density_of_states_mass_mₑ": 0.56, "effective_density_of_valence_states_at_300_K_per_cm3": 1e+19, "valence_top_at": "zone-boundary point k = (0, 1, 0)", "distance_to_the_next_valence_band_eV": 0.02}, "ground_state": {"method": "r²SCAN+rVV10", "program": "dft", "energy_above_hull_meV_per_atom": 0, "magnetic_order": "none"}, "run_times": {"this_property": ["r²SCAN+rVV10 single point with band energies, 6 runs (10 atoms, 72 k-points): from 10 s (bands at 30 k-points) to 20 s (bands at 320 k-points) on 16 vCPUs, summing to 1.7 min.", "BoltzTraP2, band interpolation and Boltzmann transport (10 atoms, 5 bands, 651 irreducible k-points): 12 s on 4 vCPUs (AMD EPYC).", "Together these used 28 vCPU-minutes."]}}